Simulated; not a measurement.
{"title": "A molecule parts over two of the surface's atoms (the etchant: HCl; the proton's relay: none; the surface: bare GaN(10-10); the earlier steps: 2 × HCl on one Ga; the atoms to which its halves are drawn: Ga and N)", "sort": "a molecule parts over two of the surface's atoms", "series": [{"series": "A molecule parts over two of the surface's atoms (the etchant: HCl; the proton's relay: none; the earlier steps: 2 × HCl on one cation; the atoms to which its halves are drawn: a cation and N)", "what_changes": "the surface and its site", "here": "bare GaN(10-10); Ga and N"}, {"series": "A molecule parts over two of the surface's atoms (the etchant: HCl; the proton's relay: none; the surface: bare GaN(10-10); the atoms to which its halves are drawn: Ga and N; the earlier steps' gas: HCl)", "what_changes": "the number of earlier steps on that atom", "here": "2"}, {"series": "A molecule parts over two of the surface's atoms (the etchant: HX; the proton's relay: none; the surface: bare GaN(10-10); the earlier steps: 2 × HX on one Ga; the atoms to which its halves are drawn: Ga and N)", "what_changes": "the halogen X", "here": "Cl"}], "method": "The structures were to be converged with r²SCAN+rVV10 on a slab, in VASP 6.6.1, after any search for them with a learned potential.", "no_result": "The step wasn't searched, since the product of the earlier step *GaCl + *N + HCl(g) → *GaCl–Cl + *N–H rearranged as it relaxed. ", "run_times": ["search for the lowest product with the learned potential PET-MAD and D3(BJ), 3 runs (98 to 100 atoms): 235 to 415 s each on 16 vCPUs (AMD EPYC).", "r²SCAN+rVV10 relaxation in VASP, with the learned potential PET-MAD choosing the steps, 3 runs (96 to 98 atoms): 570 to 1,059 s each on 16 vCPUs (AMD EPYC, Intel Xeon).", "r²SCAN+rVV10 single point in VASP, after a rough start in RPBE, 7 runs (96 to 100 atoms): 248 to 331 s each on 32 vCPUs (AMD EPYC, Intel Xeon).", "r²SCAN+rVV10 relaxation of a molecule in VASP, with the learned potential PET-MAD choosing the steps (2 atoms): 57 s on 8 vCPUs (AMD EPYC).", "r²SCAN+rVV10 single point of a molecule in VASP, after a rough start in RPBE (2 atoms): 91 s on 8 vCPUs (AMD EPYC).", "r²SCAN+rVV10 relaxation in VASP, with the learned potential PET-MAD choosing the steps, 4 runs (98 to 100 atoms): 403 to 2,114 s each on 32 vCPUs (AMD EPYC)."]}